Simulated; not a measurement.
{"material": "P-3m1 CaMg₂Sb₂(0001) on P-3m1 AgScSe₂(10-12)", "family": "junctions of semiconductors and insulators", "design": {"substrate": "AgScSe2", "film": "CaMg2Sb2", "fit": 1}, "method": "One abrupt interface between two stoichiometric slabs in vacuum, at 0 K, with the film strained to the substrate. Indices are on the axes of each space group's standard setting. Each crystal was relaxed beforehand in r²SCAN+rVV10 in VASP. The learned potential PET-MAD ranked its faces and endings, and with D3 chose the arrangement, and but for magnetic metals and some other magnets set the film's thinning and inner displacements and each slab's far face, which DFT holds as they are. r²SCAN+rVV10 in our DFT code (PAW, 480 eV, dipole correction) relaxed up to 6 Å on each side of the interface, and the same atoms of each slab alone, for up to three pairs of endings. The values are those of the pair with the highest work of separation less the cost of its two cuts, which is the potential's less what the bare slabs gain in DFT. Band edges are those of the unstrained bulk crystals in HSE06, plus any spin–orbit shift from r²SCAN in VASP, lined up by the atoms' potentials in each slab's middle, and followed to the interface along any field there.", "check_against_measurements": {"summary": "The valence offsets were compared with published measurements on 103 pairs, whatever face was measured, and the conduction offsets on 40, many of them derived from measured gaps. They were 0.91 and 0.93 eV off (root mean square). Half of the valence offsets were within 0.38 eV, but 19 missed by over 1 eV, and the worst by 3.9 eV. Sorted afterwards, those with a face that is said to be made neutral by a partly filled plane, or with a warning of a field, did no better than predicting no change, and those with a gap of over 6 eV were about 1.2 eV off. The work and the dipole are unchecked. About a fifth of the library was added after this comparison: most of its magnets, ordered alloys and semimetals, every crystal of over 24 atoms, and those with Pr, Nd or a noble gas.", "properties": {"valence offset": {"bar": "missed, with a mean error in a change of 0.92 eV, against a bar of 0.35 and 1.76 for predicting no change", "least_change_taken_as_resolved": "0.95 eV"}, "conduction offset": {"bar": "missed, with a mean error in a change of 0.70 eV, against a bar of 0.35 and 1.42 for predicting no change", "least_change_taken_as_resolved": "0.95 eV"}}}, "warnings": ["Nothing tests how far the two crystals would react in time, or whether this interface could be grown. Other faces, endings or oxygen contents can give very different values."], "caution": "Some of these results are doubtful; see the notes after them.", "substrate": {"formula": "AgScSe2", "space_group": "P-3m1", "lattice_lengths_A": [3.885, 3.885, 6.591], "face": "(10-12)", "cells_in_the_ending": 1, "outer_planes_before_relaxing": "Se, AgSc at 0.3 Å, Se at 0.6 Å, Se at 2.4 Å", "on_the_relaxed_bare_face": "each element's outermost atom lies at a depth of 0.0 Å for Se, 0.4 Å for Sc and 0.8 Å for Ag", "hse06_gap_eV": 1.35, "r2scan_rvv10_gap_without_spin_orbit_coupling_eV": 0.91, "spin_orbit_coupling_included": true, "bare_ionisation_energy_eV": 5.36, "bare_electron_affinity_eV": 4.01}, "film": {"formula": "CaMg2Sb2", "space_group": "P-3m1", "lattice_lengths_A": [4.652, 4.652, 7.538], "face": "(0001)", "cells_in_the_ending": 1, "outer_planes_before_relaxing": "Mg, Sb at 0.9 Å, Ca at 2.8 Å", "on_the_relaxed_bare_face": "each element's outermost atom lies at a depth of 0.0 Å for Mg, 0.6 Å for Sb and 2.6 Å for Ca", "note": "The lattice lengths are the unstrained crystal's, and the bare levels the strained film's.", "hse06_gap_eV": 1.17, "r2scan_rvv10_gap_without_spin_orbit_coupling_eV": 1.15, "spin_orbit_coupling_included": true, "bare_ionisation_energy_eV": 3.71, "bare_electron_affinity_eV": 2.54}, "fit": "4 cells of CaMg₂Sb₂(0001) on 2 of AgScSe₂(10-12), with [1-100] along [1-210], in 73.2 Å² and 140 atoms; the film is strained by +1.2% and −3.6% in the plane and +0.8% along its normal", "values": {"valence_offset_eV": 0.62, "conduction_offset_eV": 0.44, "work_of_separation_J_per_m2": 0.99, "shortest_distance_across_A": 2.56, "interface_dipole_eV": -1.03, "alignment": "staggered (type II), with the lower conduction edge in AgScSe₂ and the higher valence edge in CaMg₂Sb₂"}, "standard_errors": {}, "definitions": {"valence_offset_eV": "The film's valence edge less the substrate's.", "conduction_offset_eV": "The film's conduction edge less the substrate's.", "work_of_separation_J_per_m2": "The energy to part the interface into two relaxed slabs, with the film still strained.", "shortest_distance_across_A": "The shortest distance between an atom of the substrate and one of the film.", "interface_dipole_eV": "How far joining raises the film's levels against the substrate's, from where a common vacuum level puts them."}, "search": ["the learned potential PET-MAD, with D3's dispersion, relaxed 32 placings, and has a work of separation of 1.06 J/m² for this one", "AgScSe₂ ends, before relaxing and in one cell of its face, in Se, AgSc at 0.3 Å, Se at 0.6 Å, Se at 2.4 Å", "CaMg₂Sb₂ ends, before relaxing and in one cell of its face, in Mg, Sb at 0.9 Å, Ca at 2.8 Å"], "other_endings": [], "bonding": "shortest distance across 2.56 Å (Mg–Se, the film's atom first); contacts within 1.17 times their covalent radii and 0.7 Å of both atoms' shortest: Mg–Se 5.5 per nm² at 2.56–2.70 Å, Sb–Ag 2.7 per nm² at 2.71–2.75 Å, Mg–Ag 5.5 per nm² at 2.91–3.21 Å, Mg–Sc 1.4 per nm² at 3.31 Å, Sb–Sc 2.7 per nm² at 3.35–3.45 Å", "structure": {"cell_A": [[7.77, 0.0, 0.0], [0.0, 9.419, 0.0], [0.0, 0.0, 57.6]], "symbols": "Se Ag Sc Se Se Ag Sc Se Se Ag Sc Se Se Ag Sc Se Se Ag Sc Se Se Ag Sc Se Se Ag Sc Se Se Ag Sc Se Se Ag Sc Se Se Ag Sc Se Se Ag Sc Se Se Ag Sc Se Se Ag Sc Se Se Ag Sc Se Se Ag Sc Se Se Ag Sc Se Se Ag Sc Se Se Ag Sc Se Se Ag Sc Se Se Ag Sc Se Mg Sb Ca Sb Mg Mg Sb Ca Sb Mg Mg Sb Ca Sb Mg Mg Sb Ca Sb Mg Mg Sb Ca Sb Mg Mg Sb Ca Sb Mg Mg Sb Ca Sb Mg Mg Sb Ca Sb Mg Mg Sb Ca Sb Mg Mg Sb Ca Sb Mg Mg Sb Ca Sb Mg Mg Sb Ca Sb Mg", "substrate_atoms": 80, "positions_from_the_learned_potential_A": [[1.94, 3.78, 6.62], [1.94, 6.94, 7.31], [7.77, 1.99, 7.08], [1.94, 0.11, 6.98], [7.77, 6.16, 9.0], [7.76, 9.02, 9.12], [1.94, 4.29, 9.23], [0.0, 2.42, 9.64], [1.94, 8.6, 11.32], [1.94, 2.01, 11.64], [0.0, 6.72, 11.64], [1.94, 4.85, 11.95], [3.89, 1.58, 13.68], [0.0, 4.42, 13.99], [1.94, 9.13, 13.99], [0.0, 7.25, 14.3], [1.94, 3.99, 16.03], [1.94, 6.82, 16.35], [0.0, 2.11, 16.35], [1.94, 0.23, 16.66], [3.89, 6.39, 18.39], [-0.0, 9.22, 18.7], [1.94, 4.51, 18.7], [0.0, 2.64, 19.01], [1.94, 8.8, 20.74], [1.94, 2.21, 21.05], [-0.0, 6.92, 21.05], [1.94, 5.04, 21.37], [3.89, 1.78, 23.09], [-0.0, 4.61, 23.41], [1.94, 9.32, 23.41], [0.01, 7.47, 23.7], [1.93, 4.19, 25.43], [1.92, 7.01, 25.75], [7.74, 2.31, 25.71], [1.93, 0.49, 26.11], [3.8, 6.6, 27.9], [5.83, 0.67, 28.71], [1.92, 4.66, 28.04], [7.71, 2.93, 28.3], [5.83, 3.78, 6.62], [5.82, 6.94, 7.31], [3.88, 1.99, 7.08], [5.83, 0.11, 6.98], [3.88, 6.16, 9.0], [3.88, 9.02, 9.12], [5.83, 4.29, 9.23], [3.89, 2.42, 9.64], [5.83, 8.6, 11.32], [5.83, 2.01, 11.64], [3.89, 6.72, 11.64], [5.83, 4.85, 11.95], [7.77, 1.58, 13.68], [3.89, 4.42, 13.99], [5.83, 9.13, 13.99], [3.89, 7.25, 14.3], [5.83, 3.99, 16.03], [5.83, 6.82, 16.35], [3.89, 2.11, 16.35], [5.83, 0.23, 16.66], [7.77, 6.39, 18.39], [3.89, 9.22, 18.7], [5.83, 4.51, 18.7], [3.89, 2.64, 19.01], [5.83, 8.8, 20.74], [5.83, 2.21, 21.05], [3.89, 6.92, 21.05], [5.83, 5.04, 21.37], [7.77, 1.78, 23.09], [3.89, 4.61, 23.41], [5.83, 9.32, 23.41], [3.89, 7.46, 23.74], [5.81, 4.25, 25.44], [5.92, 7.06, 25.81], [3.89, 2.29, 25.72], [5.83, 0.43, 26.09], [0.04, 6.71, 27.87], [2.15, 8.88, 28.57], [5.85, 4.9, 28.08], [3.96, 2.92, 28.3], [2.16, 8.35, 50.98], [3.41, 5.99, 50.35], [0.84, 5.99, 48.38], [2.13, 8.34, 46.53], [3.38, 5.99, 45.58], [2.15, 8.34, 43.62], [3.41, 5.99, 42.67], [0.83, 5.99, 40.8], [2.13, 8.34, 38.93], [3.38, 5.99, 37.98], [2.15, 8.34, 36.02], [3.4, 5.99, 35.1], [0.79, 6.05, 33.2], [2.06, 8.57, 31.31], [3.44, 6.29, 30.48], [2.16, 3.64, 50.98], [3.41, 1.28, 50.35], [0.84, 1.28, 48.38], [2.13, 3.63, 46.53], [3.38, 1.28, 45.58], [2.15, 3.63, 43.62], [3.41, 1.28, 42.67], [0.83, 1.28, 40.8], [2.13, 3.63, 38.93], [3.38, 1.28, 37.98], [2.15, 3.63, 36.02], [3.42, 1.27, 35.08], [0.84, 1.32, 33.25], [2.14, 3.92, 31.39], [3.38, 1.56, 30.46], [6.05, 1.28, 50.98], [7.3, 8.35, 50.35], [4.73, 8.35, 48.38], [6.01, 1.28, 46.53], [7.27, 8.34, 45.58], [6.04, 1.28, 43.62], [7.3, 8.34, 42.67], [4.71, 8.34, 40.8], [6.01, 1.28, 38.93], [7.27, 8.34, 37.98], [6.04, 1.28, 36.02], [7.29, 8.35, 35.08], [4.7, 8.23, 33.21], [6.0, 0.97, 31.41], [7.3, 8.0, 30.16], [6.05, 5.99, 50.98], [7.3, 3.64, 50.35], [4.73, 3.64, 48.38], [6.01, 5.99, 46.53], [7.27, 3.63, 45.58], [6.04, 5.99, 43.62], [7.3, 3.64, 42.67], [4.71, 3.63, 40.8], [6.01, 5.99, 38.93], [7.27, 3.63, 37.98], [6.04, 5.99, 36.02], [7.29, 3.64, 35.08], [4.66, 3.63, 33.24], [6.0, 5.78, 31.3], [7.29, 3.36, 30.78]], "relaxed_positions_A": [[1.94, 3.78, 6.62], [1.94, 6.94, 7.31], [7.77, 1.99, 7.08], [1.94, 0.11, 6.98], [7.77, 6.16, 9.0], [7.76, 9.02, 9.12], [1.94, 4.29, 9.23], [0.0, 2.42, 9.64], [1.94, 8.6, 11.32], [1.94, 2.01, 11.64], [0.0, 6.72, 11.64], [1.94, 4.85, 11.95], [3.89, 1.58, 13.68], [0.0, 4.42, 13.99], [1.94, 9.13, 13.99], [0.0, 7.25, 14.3], [1.94, 3.99, 16.03], [1.94, 6.82, 16.35], [0.0, 2.11, 16.35], [1.94, 0.23, 16.66], [3.89, 6.39, 18.39], [0.0, 9.22, 18.7], [1.94, 4.51, 18.7], [0.0, 2.64, 19.01], [1.94, 8.8, 20.74], [1.94, 2.21, 21.05], [0.0, 6.92, 21.05], [1.94, 5.04, 21.37], [3.89, 1.78, 23.09], [0.0, 4.61, 23.41], [1.94, 9.32, 23.41], [0.01, 7.46, 23.7], [1.93, 4.19, 25.4], [1.92, 7.06, 25.78], [7.74, 2.32, 25.72], [1.93, 0.49, 26.11], [3.8, 6.6, 27.88], [5.85, 0.65, 28.72], [1.92, 4.66, 28.02], [7.71, 2.93, 28.29], [5.83, 3.78, 6.62], [5.82, 6.94, 7.31], [3.88, 1.99, 7.08], [5.83, 0.11, 6.98], [3.88, 6.16, 9.0], [3.88, 9.02, 9.12], [5.83, 4.29, 9.23], [3.89, 2.42, 9.64], [5.83, 8.6, 11.32], [5.83, 2.01, 11.64], [3.89, 6.72, 11.64], [5.83, 4.85, 11.95], [7.77, 1.58, 13.68], [3.89, 4.42, 13.99], [5.83, 9.13, 13.99], [3.89, 7.25, 14.3], [5.83, 3.99, 16.03], [5.83, 6.82, 16.35], [3.89, 2.11, 16.35], [5.83, 0.23, 16.66], [7.77, 6.39, 18.39], [3.89, 9.22, 18.7], [5.83, 4.51, 18.7], [3.89, 2.64, 19.01], [5.83, 8.8, 20.74], [5.83, 2.21, 21.05], [3.89, 6.92, 21.05], [5.83, 5.04, 21.37], [7.77, 1.78, 23.09], [3.89, 4.61, 23.41], [5.83, 9.32, 23.41], [3.89, 7.45, 23.73], [5.81, 4.25, 25.42], [5.92, 7.09, 25.83], [3.88, 2.31, 25.72], [5.82, 0.43, 26.09], [0.04, 6.69, 27.85], [2.18, 8.9, 28.57], [5.84, 4.88, 28.06], [3.96, 2.92, 28.29], [2.16, 8.35, 51.02], [3.42, 5.99, 50.38], [0.85, 5.99, 48.41], [2.13, 8.34, 46.57], [3.39, 5.99, 45.62], [2.16, 8.34, 43.66], [3.41, 5.99, 42.71], [0.83, 5.99, 40.84], [2.13, 8.34, 38.97], [3.39, 5.99, 38.02], [2.16, 8.34, 36.06], [3.39, 5.99, 35.12], [0.78, 6.05, 33.22], [2.07, 8.58, 31.3], [3.44, 6.29, 30.48], [2.16, 3.64, 51.02], [3.42, 1.28, 50.38], [0.85, 1.28, 48.41], [2.13, 3.63, 46.57], [3.39, 1.28, 45.62], [2.16, 3.63, 43.66], [3.41, 1.28, 42.71], [0.83, 1.28, 40.84], [2.13, 3.63, 38.97], [3.39, 1.28, 38.02], [2.16, 3.63, 36.06], [3.42, 1.27, 35.1], [0.84, 1.31, 33.27], [2.14, 3.92, 31.38], [3.38, 1.57, 30.47], [6.05, 1.28, 51.02], [7.3, 8.35, 50.38], [4.73, 8.35, 48.41], [6.01, 1.28, 46.57], [7.27, 8.34, 45.62], [6.04, 1.28, 43.66], [7.3, 8.34, 42.71], [4.71, 8.34, 40.84], [6.01, 1.28, 38.97], [7.27, 8.34, 38.02], [6.04, 1.28, 36.06], [7.29, 8.35, 35.11], [4.7, 8.24, 33.24], [5.99, 0.97, 31.41], [7.31, 8.0, 30.16], [6.05, 5.99, 51.02], [7.3, 3.64, 50.38], [4.73, 3.64, 48.41], [6.01, 5.99, 46.57], [7.27, 3.63, 45.62], [6.04, 5.99, 43.66], [7.3, 3.63, 42.71], [4.71, 3.63, 40.84], [6.01, 5.99, 38.97], [7.27, 3.63, 38.02], [6.04, 5.99, 36.06], [7.29, 3.64, 35.1], [4.66, 3.65, 33.26], [6.01, 5.79, 31.29], [7.29, 3.36, 30.78]], "largest_force_eV_per_A": 0.042}, "notes_on_the_results": {"warnings": ["The joined cell has rearranged, moving an atom of Ag in AgScSe₂ by 2.1 Å, and another search could end elsewhere."]}, "run_times": ["structure search with the learned potential PET-MAD and D3 (140 atoms): 172 s on 16 vCPUs (Intel Xeon).", "r²SCAN+rVV10 potentials and edges of a bulk crystal in our DFT code, 2 runs (4 to 5 atoms): 3 to 6 s each on 16 vCPUs (AMD EPYC, Intel Xeon).", "HSE06 band edges of a bulk crystal in our DFT code, 2 runs (4 to 5 atoms): 7 to 14 s each on 16 vCPUs (AMD EPYC).", "r²SCAN+rVV10 relaxation of a slab in our DFT code, 3 runs (60 to 140 atoms): 71 to 300 s each on 16 vCPUs (AMD EPYC, Intel Xeon).", "r²SCAN+rVV10 single point of a slab in our DFT code, 3 runs (60 to 140 atoms): 43 to 424 s each on 16 vCPUs (AMD EPYC)."]}